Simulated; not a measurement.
{"series": "Crystals of Pd and Zn", "what_changes": "the composition, and with it the structure", "about": "These values are gathered from the members' own records, and the series may have further members that aren't given here. A pair of members is compared in the methods that have both. The methods disagree on it if two put it in opposite orders, each by more than any stated margin, and it's otherwise too close to tell if one is within that margin. Signs are counted likewise. A percentage is null where the mean size is within the margin. Agreement between methods doesn't show that they're right.", "quantities": [{"quantity": "the static energy of formation from the elements, in eV an atom", "methods_and_checks": ["Plane-wave PAW DFT, with no Hubbard U or spin–orbit coupling. rev-vdW-DF2 made the structures, and the other functionals are single points on those. Each energy had a search for lower electronic states, and is extrapolated to no smearing. optB88-vdW is close kin to rev-vdW-DF2, so their agreement shows little, and RPBE has no dispersion, which leaves layered and molecular crystals strained or unbound. This sort of solid hasn't been checked against measurements here."], "members": [{"member": "Pd2Zn in Pnma (62)", "rev-vdW-DF2": -0.457, "r²SCAN+rVV10": -0.478, "optB88-vdW": -0.46, "RPBE": -0.449}, {"member": "PdZn in P4/mmm (123)", "rev-vdW-DF2": -0.566, "r²SCAN+rVV10": -0.598, "optB88-vdW": -0.559, "RPBE": -0.552}], "agreement": {"margin": 0.01, "all methods": {"on_each_member's_sign": {"agree": 2, "disagree": 0}, "on_each_pair's_order": {"agree": 1, "disagree": 0}}, "r²SCAN+rVV10 against rev-vdW-DF2": {"on_each_member's_sign": {"agree": 2, "disagree": 0}, "on_each_pair's_order": {"agree": 1, "disagree": 0}, "mean_difference": -0.0265, "mean_absolute_difference_as_percent_of_the_mean_size": 5.2, "mean_absolute_difference_in_changes_between_members_as_percent_of_their_mean_size": 10.1}, "optB88-vdW against rev-vdW-DF2": {"on_each_member's_sign": {"agree": 2, "disagree": 0}, "on_each_pair's_order": {"agree": 1, "disagree": 0}, "mean_difference": 0.002, "mean_absolute_difference_as_percent_of_the_mean_size": 1.0, "mean_absolute_difference_in_changes_between_members_as_percent_of_their_mean_size": 9.2}, "RPBE against rev-vdW-DF2": {"on_each_member's_sign": {"agree": 2, "disagree": 0}, "on_each_pair's_order": {"agree": 1, "disagree": 0}, "mean_difference": 0.011, "mean_absolute_difference_as_percent_of_the_mean_size": 2.2, "mean_absolute_difference_in_changes_between_members_as_percent_of_their_mean_size": 5.5}}}]}